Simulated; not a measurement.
{"reaction": "MoOCl4 + AlH3 → MoH(O)Cl3 + AlH2Cl", "what": "Exchange of ligands in the gas: Cl on Mo changes places with H on the Al of AlH3.", "about": "One reaction of two uncharged molecules in the gas. The first is a precursor for atomic layer or chemical vapour deposition, a fragment of one or the product of its earlier exchanges, and the other a co-reactant, etchant, by-product or radical that it may meet. Such reactions run where doses overlap, and are only analogues of those on a surface. The reaction was listed by rule, so the same pair may react faster in another way, and its molecules may never have been made. Each is taken as a monomer, though some, such as BH3 and many of Al's, dimerise. Formulas show which atoms are joined, and no multiple bonds.", "method": {"program": "PySCF 2.15.1, in Gaussian basis sets with density fitting. Elements beyond Kr have scalar-relativistic core potentials, and lighter ones no relativity.", "search": "The learned potential OrbMol-v2 searched each molecule's shapes, conformers and spins. It sought the path from random guesses with the bonds half made, and by drawing the free molecules together, and followed each saddle down on both sides. Isomers of one complex are taken to interconvert freely.", "structures": "The lowest few forms of each molecule and the lowest path's saddles were relaxed in ωB97X-D3(BJ), in def2-TZVP with def2-SVP on C and H. So were that path's intermediates, and the reactants' complex and the deepest one where the potential binds them by over 34 kJ/mol, in one whole spin. That functional also gave the harmonic vibrations (by finite differences), the dipoles, the Mayer bond orders and the Hirshfeld charges, whose free atoms are spherical, spin-restricted Hartree–Fock ones. A structure that is marked as repeated is ωB97X-V's instead, as are its vibrations.", "energies": "Single points on those structures in def2-TZVPD, with no counterpoise correction. ωB97M-V is the main method, and each molecule has the spin that is lowest in it. Open shells are unrestricted, and so is a singlet saddle, pair's complex or molecule with a partly filled d shell, where ωB97X-D3(BJ) finds that lower. Those states were tested for stability only in that functional, from which the others start. The d⁰ molecules of Cr, Ru and Os were tested too, unless a doubt says otherwise, but are taken as open shells only where all four functionals prefer that by 8 kJ/mol or more, since exact exchange favours it. Other singlet molecules are restricted and untested. r²SCAN has no exact exchange, and usually puts barriers too low. Spin–orbit coupling is left out, but for the levels of free O, OH and halogen atoms, which are from separate first-order PBE0 runs in our DFT code.", "CCSD(T)": "On restricted Hartree–Fock orbitals with a frozen core, in def2-TZVPP, plus MP2's change on going to def2-QZVPP. It isn't extrapolated to a complete basis. Transition metals' outer s and p shells, and the d shells of Ga to Br and In to I, are correlated in these valence bases with no counterpoise correction, which overbinds their saddles and complexes (by up to 26 kJ/mol, or 39%, in a few tests in MP2).", "thermal_terms": "Ideal gases at 1 bar, of rigid rotors with unscaled harmonic vibrations, each in one conformer. The entropy of modes under about 100 cm⁻¹ is damped by Grimme's formula. All the methods share these terms.", "rates": "Transition-state theory from the free reactants over each saddle, with Eckart's tunnelling. That is in series with their meeting, as hard spheres 5 Å across, and with the products' parting, by detailed balance with such a meeting (or for a single product, with its falling apart at kT/h). They're forward rates, in the limit of high pressure, with any complex in a steady state. An error of 10 kJ/mol changes one eightfold at 300 °C. The shared entropies' error can be tenfold too, and isn't in the spread."}, "known_errors": ["Against measurements on small molecules, ωB97M-V missed three of our five marks. Its reaction enthalpies are off by 7 kJ/mol on average (8%) in 27 cases with no transition metal, which passed, and by 20 (24%) in 14 with one, which missed. Its 16 rates of abstraction are off threefold on average, which passed. Its 12 other rates are off twentyfold, and their changes between like cases by 106%, which missed. The worst are its only two of transition metals: Ti(NMe2)4 with NH3 is ten million times too slow, for no known reason, and Fe(CO)4 with H2, which changes spin, 20,000 times too fast. Its 20 activation energies are off by 7 kJ/mol (42%), which missed. In that order CCSD(T), which lacks that Ti case, is off by 6%, 16%, elevenfold, eightfold and 21%. Four more cases have no calculated rate. Nearly all the rates are of silanes and germanes, and none is of Mo, W, Ru, Rh or Ir, nor of an exchange between centres, a silylation, an addition to an oxo or a transfer of O.", "In 47 random cases with a rate, most of them small, a separate search from other random starts gave one over ten times higher in 1 (2%), by 300,000 times, and over ten times lower in 2.", "DFT refines only the potential's lowest saddle for a stage, unless that fails. "], "molecules": {"MoOCl4": {"spin": "singlet", "reacting_bonds": ["Mo–Cl 2.27 Å, order 1.09"], "charges_e": ["Mo +0.82"], "dipole_D": 0.01, "symmetry_number": 4}, "AlH3": {"spin": "singlet", "reacting_bonds": ["Al–H 1.59 Å, order 0.95"], "charges_e": ["Al +0.49"], "dipole_D": 0.0, "symmetry_number": 6}, "MoH(O)Cl3": {"spin": "singlet", "reacting_bonds": ["Mo–H 1.66 Å, order 0.90"], "charges_e": ["Mo +0.76"], "dipole_D": 0.32, "symmetry_number": 1}, "AlH2Cl": {"spin": "singlet", "reacting_bonds": ["Al–Cl 2.10 Å, order 1.18"], "charges_e": ["Al +0.52"], "dipole_D": 1.3, "symmetry_number": 2}}, "reaction_enthalpy_at_298_K_kJ_mol": {"ωB97M-V": -123.0, "PW6B95-D3(BJ)": -107.9, "PBE0-D3(BJ)": -109.5, "r²SCAN-D4": -98.9, "CCSD(T)": -115.7, "range": "24.1 kJ/mol, 22% of their mean size", "signs": "agree"}, "of_which_zero_point_kJ_mol": 7.2, "reaction_entropy_at_298_K_J_mol_K": 31.3, "ωB97M-V_reaction_free_energy_at_1_bar_kJ_mol": {"100 °C": -134.8, "200 °C": -138.1, "300 °C": -141.2, "400 °C": -144.4}, "paths": [{"whole_spin": "singlet", "tries": 64, "path": "The lowest found. A lower one may exist.", "stages": [{"no_barrier": "On the potential the free reactants can fall together into an intermediate with both the old and the new bonds with no barrier. ωB97X-D3(BJ) single points at 18 places on that approach, from +1 to -126 kJ/mol over those molecules in their lowest spins, show none over 4 kJ/mol, though one between two of them wouldn't show, and that functional and basis tend to bind more than ωB97M-V does."}, {"repeated": "So it was repeated in ωB97X-V, which gave any structure and vibrations here. ", "saddle_between": "an intermediate with both the old and the new bonds and the products' complex, by descents in DFT", "imaginary_mode_cm-1": "114i", "enthalpy_over_the_free_reactants_at_298_K_kJ_mol": {"ωB97M-V": -94.1, "PW6B95-D3(BJ)": -96.8, "PBE0-D3(BJ)": -93.0, "r²SCAN-D4": -88.9, "CCSD(T)": -95.9, "range": "7.9 kJ/mol, 8% of their mean size", "signs": "agree"}, "of_which_zero_point_kJ_mol": 10.6, "entropy_at_298_K_J_mol_K": -141.0, "parting": ["Mo–Cl 2.70 Å, order 0.48", "Al–H 1.93 Å, order 0.19"], "forming": ["Mo–H 1.72 Å, order 0.72", "Al–Cl 2.19 Å, order 0.81"], "other_bonds_between_the_two": ["Mo–Al 3.24 Å, order 0.18"], "charge_on_the_first_reactants_atoms_e": -0.05, "structure_Å": "Mo 0.00 0.00 0.00; Cl -0.15 2.19 1.57; Cl 1.70 -0.63 1.57; Cl 0.10 -1.98 -0.99; Cl 1.38 1.40 -1.09; O -1.48 0.48 -0.56; Al -0.75 0.71 3.07; H -2.32 0.54 3.15; H 0.27 0.43 4.22; H -0.84 -0.34 1.46"}]}], "rates": {"°C": [100, 200, 300, 400], "log10_rate_constant_cm3_per_molecule_and_s": {"ωB97M-V": [-9.4, -9.3, -9.3, -9.2], "PW6B95-D3(BJ)": [-9.4, -9.3, -9.3, -9.2], "PBE0-D3(BJ)": [-9.4, -9.3, -9.3, -9.2], "r²SCAN-D4": [-9.4, -9.3, -9.3, -9.2], "CCSD(T)": [-9.4, -9.3, -9.3, -9.2], "range": [0.0, 0.0, 0.0, 0.0]}, "ωB97M-V_log10_chance_per_collision": [0.0, 0.0, 0.0, 0.0], "ωB97M-V_limited_at_300_°C_by": "the reactants' meeting, so this is only a ceiling, and the need to line up can make the real rate far lower", "ωB97M-V_tunnelling_factor_at_the_highest_saddle": [1.0, 1.0, 1.0, 1.0]}, "doubts": ["Some of these results are doubtful; see the notes after them."], "notes_on_the_results": {"doubts": ["Its highest saddle lies below the free reactants in electronic energy, where transition-state theory overstates the rate."]}, "run_times": ["search over shapes, conformers and spins, with the learned potential OrbMol-v2, 4 runs (4 to 6 atoms): 13 to 31 s each on 4 vCPUs (AMD EPYC, Intel Xeon).", "ωB97X-D3(BJ) relaxations and vibrations, and single points in four functionals, in PySCF, 2 runs (6 atoms): 203 to 326 s each on 8 vCPUs (AMD EPYC).", "ωB97X-D3(BJ) relaxations and vibrations, and single points in four functionals, in PySCF, 2 runs (4 atoms): 15 to 25 s each on 4 vCPUs (AMD EPYC).", "search for a reaction's path, with the learned potential OrbMol-v2 (10 atoms): 196 s on 16 vCPUs (AMD EPYC).", "ωB97X-D3(BJ) single points along a path, in PySCF (10 atoms): 227 s on 8 vCPUs (AMD EPYC).", "ωB97X-D3(BJ) saddle search and vibrations, and single points in four functionals, in PySCF (10 atoms): 2,235 s on 8 vCPUs (AMD EPYC).", "ωB97X-V saddle search and vibrations, and single points in four functionals, in PySCF (10 atoms): 1,683 s on 32 vCPUs (AMD EPYC).", "ωB97X-D3(BJ) relaxation of a complex, its vibrations, and single points in four functionals, in PySCF, 3 runs (10 atoms): 800 to 1,135 s each on 8 vCPUs (AMD EPYC).", "ωB97X-V relaxation of a complex, its vibrations, and single points in four functionals, in PySCF, 2 runs (10 atoms): 810 to 928 s each on 32 vCPUs (AMD EPYC).", "CCSD(T) in a triple-zeta basis, and MP2 in that and a quadruple-zeta one, in PySCF (10 atoms): 2,532 s on 16 vCPUs (AMD EPYC).", "CCSD(T) in a triple-zeta basis, and MP2 in that and a quadruple-zeta one, in PySCF, 2 runs (6 atoms): 295 to 504 s each on 8 vCPUs (AMD EPYC).", "CCSD(T) in a triple-zeta basis, and MP2 in that and a quadruple-zeta one, in PySCF, 2 runs (4 atoms): 7 to 17 s each on 4 vCPUs (AMD EPYC)."]}